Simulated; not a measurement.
{"material": "Pnma SrGd₂O₄(100) on P2₁/m V₂O₅(001)", "family": "junctions of semiconductors and insulators", "design": {"substrate": "V2O5", "film": "SrGd2O4", "fit": 1}, "method": "One abrupt interface between two stoichiometric slabs in vacuum, at 0 K, with the film strained to the substrate. Indices are on the axes of each space group's standard setting. Each crystal was relaxed beforehand in r²SCAN+rVV10 in VASP. The learned potential PET-MAD ranked its faces and endings, and with D3 chose the arrangement, and but for magnetic metals and some other magnets set the film's thinning and inner displacements and each slab's far face, which DFT holds as they are. r²SCAN+rVV10 in our DFT code (PAW, 480 eV, dipole correction) relaxed up to 6 Å on each side of the interface, and the same atoms of each slab alone, for up to three pairs of endings. The values are those of the pair with the highest work of separation less the cost of its two cuts, which is the potential's less what the bare slabs gain in DFT. Band edges are those of the unstrained bulk crystals in HSE06, plus any spin–orbit shift from r²SCAN in VASP, lined up by the atoms' potentials in each slab's middle, and followed to the interface along any field there.", "check_against_measurements": {"summary": "The valence offsets were compared with published measurements on 103 pairs, whatever face was measured, and the conduction offsets on 40, many of them derived from measured gaps. They were 0.91 and 0.93 eV off (root mean square). Half of the valence offsets were within 0.38 eV, but 19 missed by over 1 eV, and the worst by 3.9 eV. Sorted afterwards, those with a face that is said to be made neutral by a partly filled plane, or with a warning of a field, did no better than predicting no change, and those with a gap of over 6 eV were about 1.2 eV off. The work and the dipole are unchecked. About a fifth of the library was added after this comparison: most of its magnets, ordered alloys and semimetals, every crystal of over 24 atoms, and those with Pr, Nd or a noble gas.", "properties": {"valence offset": {"bar": "missed, with a mean error in a change of 0.92 eV, against a bar of 0.35 and 1.76 for predicting no change", "least_change_taken_as_resolved": "0.95 eV"}, "conduction offset": {"bar": "missed, with a mean error in a change of 0.70 eV, against a bar of 0.35 and 1.42 for predicting no change", "least_change_taken_as_resolved": "0.95 eV"}}}, "known_limit": "Where our DFT code holds a lanthanide's 4f shell in the core, it uses pslibrary's PAW files with an added f projector. That projector was set by agreement with VASP, so a repeat in VASP isn't wholly independent.", "warnings": ["The 4f electrons of Gd are held in the core, as for a trivalent atom, by pslibrary's PAW files with an added f projector that was set by agreement with VASP.", "Only those faces of SrGd₂O₄ that have small cells were tried, so it may have one of lower energy.", "Nothing tests how far the two crystals would react in time, or whether this interface could be grown. Other faces, endings or oxygen contents can give very different values."], "caution": "Some of these results are doubtful; see the notes after them.", "substrate": {"formula": "V2O5", "space_group": "P2_1/m", "lattice_lengths_A": [6.248, 3.549, 6.996], "face": "(001)", "cells_in_the_ending": 1, "outer_planes_before_relaxing": "O, VO at 1.5 Å, O₂ at 2.2 Å, V at 2.8 Å", "on_the_relaxed_bare_face": "each element's outermost atom lies at a depth of 0.0 Å for O and 1.5 Å for V", "hse06_gap_eV": 2.83, "r2scan_rvv10_gap_without_spin_orbit_coupling_eV": 1.75, "spin_orbit_coupling_included": false, "bare_ionisation_energy_eV": 9.77, "bare_electron_affinity_eV": 6.94}, "film": {"formula": "SrGd2O4", "space_group": "Pnma", "lattice_lengths_A": [10.054, 3.45, 11.98], "face": "(100)", "cells_in_the_ending": 1, "outer_planes_before_relaxing": "Sr, O at 0.4 Å, O at 1.2 Å, Gd₂O at 1.7 Å (the cut goes through a plane of Sr₂, and leaves it partly filled, with Sr)", "on_the_relaxed_bare_face": "each element's outermost atom lies at a depth of 0.0 Å for Sr, 0.2 Å for O and 1.4 Å for Gd", "note": "The lattice lengths are the unstrained crystal's, and the bare levels the strained film's.", "hse06_gap_eV": 5.09, "r2scan_rvv10_gap_without_spin_orbit_coupling_eV": 4.07, "spin_orbit_coupling_included": true, "bare_ionisation_energy_eV": 5.03, "bare_electron_affinity_eV": -0.06}, "fit": "1 cell of SrGd₂O₄(100) on 2 of V₂O₅(001), with [010] along [010], in 44.4 Å² and 140 atoms; the film is strained by +4.3% and +2.9% in the plane and −1.3% along its normal", "values": {"valence_offset_eV": 1.67, "conduction_offset_eV": 3.92, "work_of_separation_J_per_m2": 0.8, "shortest_distance_across_A": 2.47, "interface_dipole_eV": -3.07, "alignment": "staggered (type II), with the lower conduction edge in V₂O₅ and the higher valence edge in SrGd₂O₄"}, "standard_errors": {}, "definitions": {"valence_offset_eV": "The film's valence edge less the substrate's.", "conduction_offset_eV": "The film's conduction edge less the substrate's.", "work_of_separation_J_per_m2": "The energy to part the interface into two relaxed slabs, with the film still strained.", "shortest_distance_across_A": "The shortest distance between an atom of the substrate and one of the film.", "interface_dipole_eV": "How far joining raises the film's levels against the substrate's, from where a common vacuum level puts them."}, "search": ["the learned potential PET-MAD, with D3's dispersion, relaxed 32 placings, and has a work of separation of 1.09 J/m² for this one", "V₂O₅ ends, before relaxing and in one cell of its face, in O, VO at 1.5 Å, O₂ at 2.2 Å, V at 2.8 Å", "SrGd₂O₄ ends, before relaxing and in one cell of its face, in Sr, O at 0.4 Å, O at 1.2 Å, Gd₂O at 1.7 Å (the cut goes through a plane of Sr₂, and leaves it partly filled, with Sr)", "the potential has no spin, and was given Y in place of Gd"], "other_endings": [], "bonding": "shortest distance across 2.47 Å (Gd–O, the film's atom first); contacts within 1.17 times their covalent radii and 0.7 Å of both atoms' shortest: Gd–O 4.5 per nm² at 2.47–2.54 Å, Sr–O 2.3 per nm² at 2.49 Å", "structure": {"cell_A": [[3.549, 0.0, 0.0], [0.0, 12.496, 0.0], [0.0, 0.0, 56.0]], "symbols": "O O V O O V O O V O O V O O O O V O O V O O V O O V O O O O V O O V O O V O O V O O O O V O O V O O V O O V O O O O V O O V O O V O O V O O O O V O O V O O V O O V O O Sr O O Gd Gd O O O O Gd Gd O O Sr Sr O O Gd Gd O O O O Gd Gd O O Sr Sr O O Gd Gd O O O O Gd Gd O O Sr Sr O O Gd Gd O O O O Gd Gd O O Sr", "substrate_atoms": 84, "positions_from_the_learned_potential_A": [[2.66, 1.88, 7.41], [2.66, 5.88, 8.8], [2.66, 1.48, 8.92], [0.89, 1.51, 9.53], [2.66, 3.38, 9.66], [2.66, 4.91, 10.22], [0.88, 5.21, 10.68], [2.66, 0.82, 11.16], [0.88, 1.13, 11.6], [0.89, 2.66, 12.13], [2.66, 4.53, 12.3], [0.88, 4.57, 12.91], [0.89, 0.15, 13.03], [2.66, 1.95, 14.41], [0.89, 4.15, 14.42], [2.66, 5.95, 15.79], [2.66, 1.55, 15.93], [0.89, 1.56, 16.53], [2.66, 3.43, 16.68], [2.66, 4.97, 17.22], [0.89, 5.29, 17.69], [2.66, 0.85, 18.13], [0.89, 1.16, 18.6], [0.89, 2.71, 19.13], [2.66, 4.58, 19.29], [0.89, 4.58, 19.89], [0.89, 0.19, 20.03], [2.66, 1.99, 21.4], [0.89, 4.18, 21.41], [2.66, 6.02, 22.81], [2.66, 1.62, 22.91], [0.89, 1.64, 23.55], [2.66, 3.5, 23.69], [2.66, 5.03, 24.22], [0.89, 5.35, 24.69], [2.66, 0.98, 25.18], [0.89, 1.31, 25.56], [0.89, 2.79, 26.19], [2.66, 4.7, 26.29], [0.88, 4.81, 26.88], [0.89, 0.28, 27.02], [0.88, 4.41, 28.41], [2.66, 8.13, 7.41], [2.66, 12.13, 8.8], [2.66, 7.73, 8.92], [0.89, 7.76, 9.53], [2.66, 9.63, 9.66], [2.66, 11.16, 10.22], [0.88, 11.46, 10.68], [2.66, 7.07, 11.16], [0.88, 7.38, 11.6], [0.89, 8.91, 12.13], [2.66, 10.78, 12.3], [0.88, 10.82, 12.91], [0.89, 6.4, 13.03], [2.66, 8.2, 14.41], [0.89, 10.4, 14.42], [2.66, 12.2, 15.79], [2.66, 7.8, 15.93], [0.89, 7.81, 16.53], [2.66, 9.67, 16.68], [2.66, 11.22, 17.22], [0.89, 11.54, 17.69], [2.66, 7.1, 18.13], [0.89, 7.41, 18.6], [0.89, 8.96, 19.13], [2.66, 10.83, 19.29], [0.89, 10.83, 19.89], [0.89, 6.44, 20.03], [2.66, 8.24, 21.4], [0.89, 10.43, 21.41], [2.66, 12.28, 22.81], [2.66, 7.86, 22.91], [0.89, 7.89, 23.53], [2.66, 9.76, 23.68], [2.66, 11.28, 24.21], [0.88, 11.59, 24.69], [2.66, 7.24, 25.16], [0.88, 7.55, 25.55], [0.88, 9.08, 26.12], [2.66, 10.93, 26.29], [0.88, 10.93, 26.86], [0.89, 6.59, 27.02], [0.88, 10.53, 28.41], [2.65, 7.39, 48.59], [0.88, 9.08, 48.35], [0.87, 5.61, 47.71], [2.65, 10.2, 47.17], [2.65, 4.04, 46.99], [2.65, 12.39, 47.01], [0.88, 2.83, 46.46], [2.65, 8.0, 46.17], [0.88, 10.56, 45.69], [0.88, 6.77, 45.63], [0.88, 0.47, 45.84], [2.65, 5.16, 45.18], [2.65, 1.29, 44.31], [0.88, 3.3, 43.92], [2.65, 9.77, 43.94], [0.88, 7.39, 43.55], [0.88, 11.36, 42.78], [2.65, 6.64, 42.35], [2.65, 0.43, 42.22], [2.65, 4.34, 42.26], [0.88, 1.69, 41.54], [2.65, 8.87, 41.48], [0.88, 6.21, 40.76], [0.88, 10.13, 40.8], [0.88, 3.91, 40.66], [2.65, 11.7, 40.23], [2.65, 3.22, 39.39], [2.65, 7.06, 39.01], [0.88, 0.81, 39.05], [0.87, 9.47, 38.66], [0.88, 5.44, 37.83], [2.65, 10.16, 37.39], [2.65, 3.88, 37.26], [2.65, 12.46, 37.3], [0.87, 2.61, 36.58], [2.65, 7.93, 36.52], [0.88, 10.59, 35.79], [0.88, 6.67, 35.84], [0.87, 0.39, 35.71], [2.65, 5.11, 35.27], [2.65, 1.14, 34.56], [0.88, 3.51, 34.05], [2.65, 9.59, 34.04], [0.87, 7.54, 33.76], [0.88, 11.39, 32.88], [2.66, 6.72, 32.17], [2.65, 0.54, 32.42], [2.65, 4.35, 32.37], [0.88, 1.81, 32.03], [2.65, 9.08, 31.56], [0.88, 6.15, 31.03], [0.88, 10.31, 30.96], [0.88, 3.92, 30.85], [2.65, 11.91, 30.46], [2.65, 2.7, 29.87], [0.88, 1.05, 29.43]], "relaxed_positions_A": [[2.66, 1.88, 7.41], [2.66, 5.88, 8.8], [2.66, 1.48, 8.92], [0.89, 1.51, 9.53], [2.66, 3.38, 9.66], [2.66, 4.91, 10.22], [0.88, 5.21, 10.68], [2.66, 0.82, 11.16], [0.88, 1.13, 11.6], [0.89, 2.66, 12.13], [2.66, 4.53, 12.3], [0.88, 4.57, 12.91], [0.89, 0.15, 13.03], [2.66, 1.95, 14.41], [0.89, 4.15, 14.42], [2.66, 5.95, 15.79], [2.66, 1.55, 15.93], [0.89, 1.56, 16.53], [2.66, 3.43, 16.68], [2.66, 4.97, 17.22], [0.89, 5.29, 17.69], [2.66, 0.85, 18.13], [0.89, 1.16, 18.6], [0.89, 2.71, 19.13], [2.66, 4.58, 19.29], [0.89, 4.58, 19.89], [0.89, 0.19, 20.03], [2.66, 1.99, 21.4], [0.89, 4.18, 21.41], [2.66, 6.0, 22.8], [2.66, 1.63, 22.92], [0.89, 1.63, 23.54], [2.66, 3.49, 23.68], [2.66, 5.04, 24.21], [0.89, 5.34, 24.71], [2.66, 0.94, 25.16], [0.89, 1.27, 25.57], [0.89, 2.76, 26.21], [2.66, 4.66, 26.3], [0.88, 4.72, 26.88], [0.89, 0.24, 27.02], [0.88, 4.36, 28.43], [2.66, 8.13, 7.41], [2.66, 12.13, 8.8], [2.66, 7.73, 8.92], [0.89, 7.76, 9.53], [2.66, 9.63, 9.66], [2.66, 11.16, 10.22], [0.88, 11.46, 10.68], [2.66, 7.07, 11.16], [0.88, 7.38, 11.6], [0.89, 8.91, 12.13], [2.66, 10.78, 12.3], [0.88, 10.82, 12.91], [0.89, 6.4, 13.03], [2.66, 8.2, 14.41], [0.89, 10.4, 14.42], [2.66, 12.2, 15.79], [2.66, 7.8, 15.93], [0.89, 7.81, 16.53], [2.66, 9.67, 16.68], [2.66, 11.22, 17.22], [0.89, 11.54, 17.69], [2.66, 7.1, 18.13], [0.89, 7.41, 18.6], [0.89, 8.96, 19.13], [2.66, 10.83, 19.29], [0.89, 10.83, 19.89], [0.89, 6.44, 20.03], [2.66, 8.24, 21.4], [0.89, 10.43, 21.41], [2.66, 12.27, 22.81], [2.66, 7.87, 22.92], [0.89, 7.87, 23.52], [2.66, 9.74, 23.67], [2.66, 11.28, 24.21], [0.89, 11.58, 24.7], [2.66, 7.19, 25.13], [0.89, 7.5, 25.57], [0.89, 9.03, 26.13], [2.66, 10.9, 26.3], [0.88, 10.87, 26.86], [0.89, 6.54, 27.02], [0.88, 10.5, 28.42], [2.66, 7.42, 48.61], [0.88, 9.11, 48.38], [0.88, 5.64, 47.74], [2.66, 10.23, 47.19], [2.66, 4.07, 47.02], [2.66, 12.42, 47.03], [0.88, 2.86, 46.49], [2.66, 8.03, 46.19], [0.88, 10.59, 45.72], [0.88, 6.8, 45.66], [0.88, 0.5, 45.86], [2.65, 5.19, 45.21], [2.65, 1.32, 44.34], [0.88, 3.33, 43.95], [2.66, 9.8, 43.96], [0.88, 7.42, 43.57], [0.88, 11.39, 42.81], [2.66, 6.67, 42.38], [2.66, 0.46, 42.24], [2.66, 4.37, 42.28], [0.88, 1.72, 41.57], [2.65, 8.9, 41.5], [0.88, 6.24, 40.78], [0.88, 10.16, 40.82], [0.88, 3.94, 40.69], [2.65, 11.73, 40.26], [2.66, 3.25, 39.42], [2.66, 7.08, 39.03], [0.88, 0.84, 39.07], [0.88, 9.5, 38.69], [0.88, 5.47, 37.85], [2.66, 10.19, 37.41], [2.66, 3.91, 37.28], [2.65, 12.49, 37.32], [0.88, 2.64, 36.61], [2.66, 7.96, 36.54], [0.88, 10.62, 35.82], [0.88, 6.7, 35.86], [0.88, 0.42, 35.73], [2.66, 5.14, 35.29], [2.65, 1.23, 34.54], [0.88, 3.48, 34.11], [2.65, 9.64, 34.11], [0.88, 7.59, 33.76], [0.88, 11.39, 32.88], [2.65, 6.78, 32.24], [2.65, 0.53, 32.42], [2.65, 4.31, 32.38], [0.88, 1.83, 31.98], [2.65, 9.05, 31.59], [0.88, 6.15, 31.06], [0.88, 10.28, 30.95], [0.88, 3.92, 30.86], [2.65, 11.89, 30.42], [2.65, 2.67, 29.86], [0.88, 0.99, 29.4]], "largest_force_eV_per_A": 0.079}, "notes_on_the_results": {"warnings": ["The slab of SrGd₂O₄ carries a field, by which its levels are put 0.15 eV higher at the interface than in its middle. The values are less sure for that.", "In the slab of SrGd₂O₄, the elements' potentials have shifted from the bulk's by amounts that differ by 0.53 eV, and their mean places its edges.", "SrGd₂O₄'s bare levels, and so the dipole, are those of its partly filled plane, and may be far from a real surface's. So may the line-up, where the crystals hardly bond."]}, "run_times": ["structure search with the learned potential PET-MAD and D3 (140 atoms): 403 s on 16 vCPUs (AMD EPYC).", "r²SCAN+rVV10 potentials and edges of a bulk crystal in our DFT code (14 atoms): 6 s on 16 vCPUs (AMD EPYC).", "HSE06 band edges of a bulk crystal in our DFT code (14 atoms): 11 s on 16 vCPUs (AMD EPYC).", "r²SCAN+rVV10 potentials and edges of a bulk crystal in our DFT code (28 atoms): 7 s on 16 vCPUs (AMD EPYC).", "HSE06 band edges of a bulk crystal in our DFT code (28 atoms): 85 s on 60 vCPUs (AMD EPYC).", "r²SCAN+rVV10 relaxation of a slab in our DFT code, 2 runs (56 to 140 atoms): 226 to 8,176 s each on 16 vCPUs (AMD EPYC).", "r²SCAN+rVV10 single point of a slab in our DFT code, 2 runs (56 to 140 atoms): 72 to 1,487 s each on 16 vCPUs (AMD EPYC).", "r²SCAN+rVV10 relaxation of a slab in our DFT code (84 atoms): 131 s on 16 vCPUs (AMD EPYC).", "r²SCAN+rVV10 single point of a slab in our DFT code (84 atoms): 61 s on 16 vCPUs (AMD EPYC)."]}